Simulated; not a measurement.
{"material": "P6₃/mcm Sc₅Ge₃(0001) on C2/c ZrMo₂O₈(20-1)", "family": "metals on semiconductors and insulators", "design": {"substrate": "ZrMo2O8", "film": "Sc5Ge3", "fit": 1}, "method": "One abrupt interface between two stoichiometric slabs in vacuum, at 0 K, with the film strained to the substrate. Indices are on the axes of each space group's standard setting. Each crystal was relaxed beforehand in r²SCAN+rVV10 in VASP. The learned potential PET-MAD ranked its faces and endings, and with D3 chose the arrangement, and but for magnetic metals and some other magnets set the film's thinning and inner displacements and each slab's far face, which DFT holds as they are. r²SCAN+rVV10 in our DFT code (PAW, 480 eV, dipole correction) relaxed up to 6 Å on each side of the interface, and the same atoms of each slab alone, for up to three pairs of endings. The values are those of the pair with the highest work of separation less the cost of its two cuts, which is the potential's less what the bare slabs gain in DFT. Band edges are those of the unstrained bulk crystals in HSE06, plus any spin–orbit shift from r²SCAN in VASP, lined up by the atoms' potentials in each slab's middle, and followed to the interface along any field there.", "check_against_measurements": {"summary": "The barriers were compared with published measurements on 249 pairs, whatever face was measured and with a pair's two barriers related by its measured gap, and were 0.45 eV off for electrons and 0.53 for holes (root mean square), with the largest misses on wide gaps. Their differences between two substrates under one metal beat predicting none, though for electrons only narrowly without the gaps of over 5 eV, but those between two metals on one substrate didn't: they were 0.44 eV off against 0.38, though 70% of those measured at 0.2 eV or more had the right sign. The works were compared with those of 62 pairs, mostly from liquid drops on ceramics or glass and then raised by 28% (the median by which the solid metals' calculated surface energies exceed their liquids' measured surface tensions), and were 0.76 J/m² too high on average, most of all on nitrides, SiC and diamond, and their differences were worse than predicting none (1.04 against 0.54 J/m²). The dipole is unchecked. Where two metals' barriers were calculated to differ by 0.65 eV or more, the measured difference was typically a third of that, so a ranking of metals is the calculation's, and may not hold in real contacts. The 25 electron barriers that were calculated at 0.6 eV or less, with 1.5 eV or more for holes, were 0.5 eV too low on average. About a fifth of the library was added after this comparison: most of its magnets, ordered alloys and semimetals, every crystal of over 24 atoms, and those with Pr, Nd or a noble gas. Eleven electron barriers with those metals, seven of them Cr's, were then 0.77 eV off, or 0.43 without Cr on BN, which was 2.2 eV too low. Three more were stopped unfinished.", "properties": {"electron barrier": {"bar": "missed, with an error in a change of substrate of 0.63 eV, against a bar of 0.40 and 1.31 for predicting no change", "least_change_taken_as_resolved": "0.65 eV"}, "hole barrier": {"bar": "missed, with an error in a change of substrate of 0.80 eV, against a bar of 0.40 and 1.71 for predicting no change", "least_change_taken_as_resolved": "0.8 eV"}}, "failed": {"a barrier's change between two metals on one substrate": "an error of 0.44 eV, against a bar of 0.40 and 0.38 for predicting no change", "work of separation": "an error in a change of 1.04 J/m², against a bar of 0.45 and 0.54 for predicting no change"}}, "known_limit": "Against measurements of liquid metals on crystals with a gap, this method's works of separation did worse than predicting no change. They are those of ideal, clean faces, and can be many times the measured ones, above all on diamond, SiC and nitrides.", "warnings": ["Nothing tests how far the two crystals would react in time, or whether this interface could be grown. Other faces, endings or oxygen contents can give very different values."], "caution": "Some of these results are doubtful; see the notes after them.", "substrate": {"formula": "ZrMo2O8", "space_group": "C2/c", "lattice_lengths_A": [11.479, 7.852, 7.46], "face": "(20-1)", "cells_in_the_ending": 1, "outer_planes_before_relaxing": "O, O₃ at 0.6 Å, Mo at 0.9 Å, Zr at 1.4 Å (the cut goes through a plane of O₂, and leaves it partly filled, with O)", "on_the_relaxed_bare_face": "each element's outermost atom lies at a depth of 0.0 Å for O, 1.5 Å for Mo and 1.9 Å for Zr", "hse06_gap_eV": 4.33, "r2scan_rvv10_gap_without_spin_orbit_coupling_eV": 3.3, "spin_orbit_coupling_included": true, "bare_ionisation_energy_eV": 9.49, "bare_electron_affinity_eV": 5.16}, "film": {"formula": "Sc5Ge3", "space_group": "P6_3/mcm", "lattice_lengths_A": [7.926, 7.926, 5.889], "face": "(0001)", "cells_in_the_ending": 1, "outer_planes_before_relaxing": "Sc₂, Sc₃Ge₃ at 1.5 Å, Sc₂ at 2.9 Å", "on_the_relaxed_bare_face": "each element's outermost atom lies at a depth of 0.0 Å for Sc and 1.3 Å for Ge", "note": "The lattice lengths are the unstrained crystal's, and the bare levels the strained film's.", "bare_work_function_eV": 2.54}, "fit": "1 cell of Sc₅Ge₃(0001) on 1 of ZrMo₂O₈(20-1), with [2-1-10] along [1-12], in 51.4 Å² and 109 atoms; the film is strained by −0.9% and −4.6% in the plane and +1.5% along its normal", "values": {"electron_barrier_eV": 0.51, "hole_barrier_eV": 3.82, "work_of_separation_J_per_m2": 4.44, "shortest_distance_across_A": 2.02, "interface_dipole_eV": -3.13}, "standard_errors": {}, "definitions": {"electron_barrier_eV": "The substrate's conduction edge less the Fermi level.", "hole_barrier_eV": "The Fermi level less the substrate's valence edge.", "work_of_separation_J_per_m2": "The energy to part the interface into two relaxed slabs, with the film still strained.", "shortest_distance_across_A": "The shortest distance between an atom of the substrate and one of the film.", "interface_dipole_eV": "How far joining raises the film's levels against the substrate's, from where a common vacuum level puts them."}, "search": ["the learned potential PET-MAD, with D3's dispersion, relaxed 64 placings of 3 pairs of endings, and has a work of separation of 4.51 J/m² for this one", "ZrMo₂O₈ ends, before relaxing and in one cell of its face, in O, O₃ at 0.6 Å, Mo at 0.9 Å, Zr at 1.4 Å (the cut goes through a plane of O₂, and leaves it partly filled, with O)", "Sc₅Ge₃ ends, before relaxing and in one cell of its face, in Sc₂, Sc₃Ge₃ at 1.5 Å, Sc₂ at 2.9 Å"], "other_endings": ["in the same DFT with Sc₅Ge₃ ending in Sc, Sc₃Ge₃ at 1.5 Å, Sc₂ at 2.9 Å (the cut goes through a plane of Sc₂, and leaves it partly filled, with Sc), which ranks 1.34 J/m² behind: electron barrier 0.28 eV, hole barrier 4.05 eV, dipole −2.85 eV and work of separation 3.08 J/m², with a bare work function of 2.59 eV for Sc₅Ge₃ and Sc–O nearest across (its joined cell's furthest atom, of O, moved 1.84 Å; less sure, for charge in r²SCAN's own bands, a rearranged joined cell and the start of a reaction or of mixing)"], "bonding": "shortest distance across 2.02 Å (Sc–O, the film's atom first); contacts within 1.17 times their covalent radii and 0.7 Å of both atoms' shortest: Sc–O 31.1 per nm² at 2.02–2.32 Å, Ge–Mo 1.9 per nm² at 3.00 Å", "structure": {"cell_A": [[7.635, 0.0, 0.0], [-3.598, 6.735, 0.0], [0.0, 0.0, 43.2]], "symbols": "O O O O Mo Zr Mo O O O O O O O O Mo Zr Mo O O O O O O O O Mo Zr Mo O O O O O O O O Mo Zr Mo O O O O O O O O Mo Zr Mo O O O O O O O O Mo Zr Mo O O O O O O O O Mo Zr Mo O O O O Sc Sc Sc Ge Ge Ge Sc Sc Sc Sc Sc Ge Ge Ge Sc Sc Sc Sc Sc Ge Ge Ge Sc Sc Sc Sc Sc Ge Ge Ge Sc Sc", "substrate_atoms": 77, "positions_from_the_learned_potential_A": [[0.93, 1.63, 6.62], [6.56, 0.33, 7.9], [0.95, 5.08, 7.43], [3.98, 4.65, 7.17], [2.72, 5.35, 8.08], [-0.74, 5.11, 8.51], [0.84, 1.68, 8.29], [-0.65, 3.04, 8.63], [-2.04, 6.69, 8.86], [2.07, 2.8, 8.72], [3.27, 5.14, 9.8], [0.58, 5.87, 9.82], [4.7, 1.84, 10.23], [-1.76, 4.48, 10.29], [-0.06, 1.36, 10.29], [6.16, 2.63, 10.54], [-3.09, 6.2, 11.02], [0.74, 6.07, 11.62], [2.47, 0.01, 11.7], [2.49, 6.57, 11.91], [0.6, 4.53, 12.24], [-1.34, 2.56, 12.31], [4.37, 4.68, 12.48], [2.45, 2.8, 12.99], [0.55, 0.72, 13.03], [4.18, 0.55, 13.18], [2.32, 1.18, 13.42], [6.15, 1.08, 13.83], [4.45, 4.48, 14.25], [3.01, 5.83, 14.48], [4.87, 2.71, 14.63], [-1.82, 5.37, 14.67], [2.54, 1.2, 15.18], [-0.19, 1.96, 15.25], [0.58, 4.54, 15.75], [5.12, 0.46, 15.8], [3.37, 4.07, 15.95], [1.94, 5.43, 16.18], [3.84, 2.09, 16.6], [0.04, 1.99, 17.01], [5.8, 2.62, 17.24], [1.8, 2.45, 17.39], [-0.1, 0.37, 17.44], [2.02, 5.22, 17.95], [3.67, 0.53, 18.01], [-1.84, 5.38, 18.52], [3.89, 3.29, 18.56], [-0.11, 3.13, 18.71], [-1.98, 3.75, 18.95], [1.85, 3.65, 19.36], [3.75, 0.32, 19.77], [2.32, 1.67, 20.01], [0.58, 5.28, 20.16], [5.12, 1.21, 20.2], [-1.7, 3.78, 20.75], [3.21, 4.49, 20.74], [-0.11, 0.34, 21.15], [0.89, 3.1, 21.4], [-0.87, 6.7, 21.59], [1.23, 1.24, 21.61], [-0.4, 4.64, 22.13], [3.39, 4.67, 22.47], [1.71, 5.6, 22.74], [-2.48, 5.12, 22.83], [3.25, 3.06, 23.18], [0.87, 1.26, 23.47], [-0.4, 3.55, 23.9], [5.16, 1.81, 24.79], [-0.35, 6.25, 24.37], [3.36, 5.29, 24.5], [1.82, 6.68, 24.41], [-2.38, 6.3, 24.66], [-0.4, 1.81, 25.04], [-2.14, 4.56, 25.8], [0.36, 0.25, 26.52], [1.6, 2.71, 25.62], [1.53, 5.93, 26.07], [2.36, 0.03, 36.52], [3.37, 5.0, 36.56], [-0.54, 1.76, 36.51], [5.1, 0.05, 36.51], [1.93, 2.6, 36.58], [-1.81, 4.19, 36.52], [4.27, 2.29, 35.29], [0.55, 4.51, 35.29], [6.2, 0.05, 33.68], [1.38, 1.68, 33.67], [-2.33, 5.16, 33.68], [3.41, 0.03, 33.71], [2.85, 4.13, 33.69], [-1.04, 2.7, 33.7], [0.53, 4.53, 32.24], [4.29, 2.28, 32.24], [2.21, 0.04, 30.8], [3.43, 5.13, 30.76], [-0.48, 1.64, 30.71], [4.98, 0.05, 30.74], [1.98, 2.71, 30.74], [-1.79, 4.1, 30.78], [4.31, 2.27, 29.16], [0.44, 4.52, 29.21], [6.11, 0.06, 27.58], [1.43, 1.88, 27.44], [-2.4, 5.22, 27.73], [3.29, 0.07, 28.07], [2.86, 4.19, 28.13], [-1.07, 2.74, 27.76], [0.02, 4.55, 25.64], [3.69, 3.29, 25.28]], "relaxed_positions_A": [[0.93, 1.63, 6.62], [6.56, 0.33, 7.9], [0.95, 5.08, 7.43], [3.98, 4.65, 7.17], [2.72, 5.35, 8.08], [-0.74, 5.11, 8.51], [0.84, 1.68, 8.29], [-0.65, 3.04, 8.63], [-2.04, 6.69, 8.86], [2.07, 2.8, 8.72], [3.27, 5.14, 9.8], [0.58, 5.87, 9.82], [4.7, 1.84, 10.23], [-1.76, 4.48, 10.29], [-0.06, 1.36, 10.29], [6.16, 2.63, 10.54], [-3.09, 6.2, 11.02], [0.74, 6.07, 11.62], [2.47, 0.01, 11.7], [2.49, 6.57, 11.91], [0.6, 4.53, 12.24], [-1.34, 2.56, 12.31], [4.37, 4.68, 12.48], [2.45, 2.8, 12.99], [0.55, 0.72, 13.03], [4.18, 0.55, 13.18], [2.32, 1.18, 13.42], [6.15, 1.08, 13.83], [4.45, 4.48, 14.25], [3.01, 5.83, 14.48], [4.87, 2.71, 14.63], [-1.82, 5.37, 14.67], [2.54, 1.2, 15.18], [-0.19, 1.96, 15.25], [0.58, 4.54, 15.75], [5.12, 0.46, 15.8], [3.37, 4.07, 15.95], [1.94, 5.43, 16.18], [3.84, 2.09, 16.6], [0.04, 1.99, 17.01], [5.8, 2.62, 17.24], [1.8, 2.45, 17.39], [-0.1, 0.37, 17.44], [2.02, 5.22, 17.95], [3.67, 0.53, 18.01], [-1.84, 5.38, 18.52], [3.89, 3.29, 18.56], [-0.11, 3.13, 18.71], [-1.98, 3.75, 18.95], [1.85, 3.65, 19.36], [3.75, 0.32, 19.77], [2.32, 1.67, 20.01], [0.58, 5.28, 20.16], [5.12, 1.21, 20.2], [-1.69, 3.8, 20.71], [3.21, 4.52, 20.7], [-0.13, 0.38, 21.19], [0.9, 3.13, 21.4], [-0.87, 6.71, 21.56], [1.23, 1.28, 21.63], [-0.38, 4.69, 22.2], [3.39, 4.64, 22.44], [1.7, 5.56, 22.7], [-2.48, 5.08, 22.8], [3.27, 3.02, 23.12], [1.06, 1.19, 23.5], [-0.41, 3.43, 23.82], [5.1, 1.75, 24.75], [-0.37, 6.04, 24.22], [3.34, 5.18, 24.52], [1.83, 6.68, 24.35], [-2.41, 6.19, 24.64], [-0.42, 1.71, 25.0], [-2.13, 4.48, 25.79], [0.39, 0.18, 26.5], [1.57, 2.69, 25.64], [1.45, 5.88, 25.97], [2.38, -0.03, 36.59], [3.39, 4.94, 36.63], [-0.51, 1.7, 36.59], [5.12, -0.01, 36.58], [1.96, 2.54, 36.66], [-1.79, 4.13, 36.6], [4.29, 2.24, 35.36], [0.58, 4.46, 35.36], [6.22, -0.01, 33.76], [1.41, 1.62, 33.75], [-2.31, 5.1, 33.76], [3.44, -0.03, 33.78], [2.87, 4.07, 33.77], [-1.01, 2.64, 33.77], [0.56, 4.47, 32.31], [4.31, 2.22, 32.31], [2.24, -0.02, 30.81], [3.45, 5.06, 30.78], [-0.45, 1.58, 30.75], [4.99, -0.02, 30.81], [2.01, 2.66, 30.82], [-1.76, 4.03, 30.82], [4.33, 2.21, 29.18], [0.48, 4.45, 29.22], [6.11, -0.03, 27.47], [1.43, 1.79, 27.44], [-2.37, 5.16, 27.7], [3.33, 0.01, 28.04], [2.89, 4.12, 28.09], [-1.05, 2.67, 27.77], [0.01, 4.41, 25.58], [3.64, 3.25, 25.27]], "largest_force_eV_per_A": 0.064}, "notes_on_the_results": {"warnings": ["ZrMo₂O₈'s bare levels, and so the dipole, are those of its partly filled plane, and may be far from a real surface's. So may the line-up, where the crystals hardly bond.", "The joined cell has rearranged, moving an atom of O in ZrMo₂O₈ by 1.3 Å and an atom of Sc in Sc₅Ge₃ by 1.6 Å, and another search could end elsewhere.", "The crystals have begun to react or mix, and the values include that. These atoms have lost at least half of their shortest bonds to their own crystal, and are bonded to the other: 1 O of ZrMo₂O₈ (from Mo to Sc)."]}, "run_times": ["structure search with the learned potential PET-MAD and D3 (109 atoms): 537 s on 16 vCPUs (AMD EPYC).", "r²SCAN+rVV10 potentials and edges of a bulk crystal in our DFT code (22 atoms): 9 s on 16 vCPUs (AMD EPYC).", "HSE06 band edges of a bulk crystal in our DFT code (22 atoms): 20 s on 60 vCPUs (AMD EPYC).", "r²SCAN+rVV10 relaxation of a slab in our DFT code, 5 runs (32 to 109 atoms): 68 to 1,113 s each on 16 vCPUs (AMD EPYC).", "r²SCAN+rVV10 single point of a slab in our DFT code, 5 runs (32 to 109 atoms): 36 to 323 s each on 16 vCPUs (AMD EPYC, Intel Xeon)."]}